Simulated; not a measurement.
{"property": "nucleation of a metal on a surface: a small cluster", "metal": "Mo", "atoms": 3, "substrate": "4H-SiC(0001), with one H on each top Si atom", "series": ["Mo clusters on 4H-SiC(0001), with one H on each top Si atom, by the number of atoms", "Clusters of 3 atoms on 4H-SiC(0001), with one H on each top Si atom, by the metal", "Clusters of 3 Mo atoms, by the substrate"], "slab": "The slab was cut from the bulk crystal, with 4 bilayers and an H-capped back. The lowest bilayer and its H are held. Its cell has 120 atoms. It ends on a hexagonally stacked bilayer, which is one of this polytype's two sorts of terrace.", "method": "Plane-wave PAW DFT, with a dipole correction, a 2×2 k-mesh and 0.03 eV of Gaussian smearing, from which the energies are extrapolated to none. r²SCAN+rVV10 (cutoff 510 eV) chose the structures. PBEsol (510 eV) and rev-vdW-DF2 (510 eV) relaxed those again wherever they give a value, with no wider search. All are on r²SCAN+rVV10's lattice. In the DFT code each final energy had a search for lower electronic states with collinear spins, which doesn't try every magnetic order. There is no spin–orbit, zero-point or thermal term, and no vibrations were calculated. The free atom is in each method's lowest state, which needn't be the real atom's.", "search": "The learned potentials PET-MAD-S v1.6.0 and PET-OMat-S v1.0.0 (with D3) and a third one relaxed 530 random, grown and altered starts, and any that split or came within 4.3 Å of its periodic image was dropped. r²SCAN+rVV10 at 450 eV on a 1×1 k-mesh shifted off Γ began to relax 8 of their low structures, and went on with 1, of which 1 had the full settings. A potential also chose some of the relaxations' steps, but every structure here ends on DFT's own forces (at most 0.06 eV/Å, or 0.08 in the other relaxed methods). In PBEsol the lone adatom is a lower one, at another site or spin than the one that is printed, from a separate search for its diffusion in the same cell. The clusters had no such search, so that is left out of the agreement on the binding's sign.", "definitions": "On the learned potentials most of this metal's clusters break bonds of this surface, so flat and heaped ones aren't compared. The energies are of the lowest structure that was met by relaxing clusters onto the surface, and include any reaction, so the binding against free atoms is only a lower bound. A positive binding is a gain.", "known_errors": "This method missed our own marks against measurements. In r²SCAN+rVV10, dimers' binding on metals had a median error of 47% (0.09 eV; always guessing the measured median gives 34%), too strong in 6 of 14, with the right sign in 10 of 11 changes over 0.1 eV. Lone atoms' binding, nearly all on metals, had a median error of 26% (0.53 eV; always guessing the measured median gives 15%), too strong in 21 of 26, with the right sign in 48 of 62 changes over 0.1 eV. Whether the flat cluster of six is the lower gave the observed wetting in 50 of 59 pairs, and wrongly said 'wets' in 9 and 'does not wet' in 0, while guessing that metals alone are wetted gets 50. No nitride, silica or passivated face was among these. A search of twice the effort from another seed, on 5 random pairs of this sort, ended over 0.1 eV lower for 3 of 10 structures and as much higher for 1 (by at most 0.6 eV, or 4% of that one's binding against free atoms).", "doubts": ["Some of these results are doubtful; see the notes after them."], "energies_eV": {"binding per atom, against lone adatoms": {"r²SCAN+rVV10": 1.91, "PBEsol": 1.68, "rev-vdW-DF2": 2.06}, "energy per atom over the bulk metal": {"r²SCAN+rVV10": 2.79, "PBEsol": 2.66, "rev-vdW-DF2": 2.62}, "binding per atom, against free atoms": {"r²SCAN+rVV10": 3.2, "PBEsol": 4.46, "rev-vdW-DF2": 4.14}}, "agreement_on_the_sign": {"binding per atom, against lone adatoms": "all 2 methods agree"}, "structures_in_r²SCAN+rVV10": {"surface_cell_ang": [[10.65, 0.0], [-5.33, 9.22]], "lowest": {"shape": "planar", "distances_between_neighbours_ang": [2.27, 2.27, 2.27], "each_atom's_nearest_in_the_slab_ang": ["H 1.88, H 1.89, Si 2.56", "H 1.88, H 1.89, Si 2.56", "H 1.89, H 1.89, Si 2.56"], "heights_over_the_clean_slab's_highest_atom_but_H_ang": [2.58, 2.58, 2.58], "slab_bonds_parted": {"H–Si": 3}, "largest_move_of_a_slab_atom_but_H_ang": 0.07, "bader_charge_e": 1.57, "atoms'_Hirshfeld_moments_muB": [0.0, 0.0, 0.0], "moment_of_the_cell_muB": 0.0, "highest_filled_and_lowest_empty_level_on_the_mesh_from_the_vacuum_eV": [-4.68, -2.83], "binding_within_the_cluster_lifted_off_and_frozen_eV": 3.8, "binding_of_that_frozen_cluster_to_the_slab_eV": 5.8, "distance_to_its_periodic_image_ang": 8.8, "atoms_from_its_middle_ang": ["Mo -1.31 0.00 0.00", "Mo 0.66 -1.13 0.00", "Mo 0.65 1.13 0.00"], "nearest_slab_atoms_ang": ["H -1.08 1.86 0.20", "H -1.07 -1.86 0.20", "H 2.15 0.01 0.20", "Si 0.86 1.49 -2.53", "Si 0.86 -1.49 -2.53", "Si -1.72 0.00 -2.53"]}}, "lone_adatom": {"binding_against_the_free_atom_eV": {"r²SCAN+rVV10": 1.29, "PBEsol": 2.78, "rev-vdW-DF2": 2.08}, "in_r²SCAN+rVV10": {"each_atom's_nearest_in_the_slab_ang": ["H 1.73, H 1.78, H 1.78, Si 2.43, C 2.49, Si 2.54, Si 2.54"], "heights_over_the_clean_slab's_highest_atom_but_H_ang": [1.77], "slab_bonds_parted": {"H–Si": 1}, "largest_move_of_a_slab_atom_but_H_ang": 0.1, "bader_charge_e": 0.72, "atoms'_Hirshfeld_moments_muB": [0.0], "moment_of_the_cell_muB": 0.0, "highest_filled_and_lowest_empty_level_on_the_mesh_from_the_vacuum_eV": [-5.44, -3.79]}}, "free_atom's_unpaired_electrons": {"r²SCAN+rVV10": 6.0, "PBEsol": 6.0, "rev-vdW-DF2": 6.0, "HSE06+D3(BJ)": 6.0}, "bulk_metal_cohesive_energy_eV": {"r²SCAN+rVV10": 5.99, "PBEsol": 7.12, "rev-vdW-DF2": 6.76}, "clean_slab_in_r²SCAN+rVV10": {"band_edges_from_the_vacuum_on_a_3x3_mesh_through_Gamma_eV": [-6.13, -3.29]}, "other_runs": "Those of the lone adatom, the clean slab and the other references are in this pair's record of two atoms, and each smaller cluster's in its own.", "notes_on_the_results": {"doubts": ["On the learned potentials, bonds of the slab parted under 97% of the clusters of four that were let down on it. Such structures are many, so a lower one may well have been missed, for the lone adatom too.", "The program questioned the state or energy of the lone adatom in HSE06+D3(BJ) (dispersion_reference_change)."]}, "run_times": ["relaxations with a learned potential, and not DFT, 2 runs (123 atoms): 10 to 27 s each on one shared H100.", "search for a cluster's structures on the learned potential PET-MAD-S v1.6.0 (123 atoms): 2,011 s on 8 vCPUs (AMD EPYC).", "search for a cluster's structures on the learned potential PET-OMat-S v1.0.0 (123 atoms): 988 s on 8 vCPUs (AMD EPYC).", "r²SCAN+rVV10 points of a first look at a cluster, in the DFT code, 4 runs (123 atoms): 237 to 385 s each on 8 vCPUs (Intel Xeon).", "r²SCAN+rVV10 points of a first look at a cluster (first steps chosen on PET-MAD-S v1.6.0, corrected to them), in the DFT code, 2 runs (123 atoms): 158 to 404 s each on 8 vCPUs (AMD EPYC, Intel Xeon).", "r²SCAN+rVV10 points of a first look at a cluster (first steps chosen on PET-OMat-S v1.0.0, corrected to them), in the DFT code, 2 runs (123 atoms): 165 to 427 s each on 8 vCPUs (AMD EPYC, Intel Xeon).", "r²SCAN+rVV10 points that relax a cluster, in the DFT code (123 atoms): 26 s on 8 vCPUs (AMD EPYC).", "r²SCAN+rVV10 points that relax a cluster, with the search for lower states, in the DFT code (123 atoms): 438 s on 16 vCPUs (AMD EPYC).", "PBEsol points that relax a cluster, with the search for lower states, in the DFT code (123 atoms): 67 s on 16 vCPUs (AMD EPYC).", "rev-vdW-DF2 points that relax a cluster, with the search for lower states, in the DFT code (123 atoms): 154 s on 16 vCPUs (AMD EPYC).", "r²SCAN+rVV10 single points of a cluster lifted off its slab, with the search for lower states, in the DFT code (3 atoms): 193 s on 8 vCPUs (AMD EPYC)."]}